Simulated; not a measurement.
{"formula": "Nb6Al7", "space_group": "R-3m", "property": "plasma frequency and Fermi velocity", "method": {"name": "r²SCAN", "program": "The DFT code and BoltzTraP2 26.3.1", "known_error": "In our tests on 28 metals, its plasma frequencies missed the measured ones by 13% in the median and were mostly too high, most of all in the magnets Fe and FeSn, at 1.7 and 2.6 times the measured."}, "notes": ["BoltzTraP2 interpolated the bands from 2128 irreducible k-points. The sums over the Fermi surface are at 300 K, without spin–orbit coupling. The plasma frequency is Drude's, unscreened. All electrons are taken to have one mean free path λ, which isn't calculated. Correlations that make electrons heavier are left out."], "structure": {"cell": {"a": 5.165, "c": 27.448}, "sites": [["Nb", "6c", 0, 0, 0.1661], ["Nb", "6c", 0, 0, 0.3521], ["Nb", "6c", 0, 0, 0.4549], ["Al", "3a", 0, 0, 0], ["Al", "18h", 0.1643, 0.8357, 0.7451]], "relaxed_in": "r²SCAN", "starting_structure": "a guess, made by putting other elements into another crystal's structure, and relaxing or resizing it with learned potentials"}, "values": {"plasma_frequency_eV": 3.44, "rms_fermi_velocity_1e5_m_per_s": 3.28, "resistivity_times_mean_free_path_1e-16_ohm_m2": 14.8, "lowest_plasma_frequency_eV": 3.26, "highest_plasma_frequency_eV": 3.53, "resistivity_times_mean_free_path_along_best_axis_1e-16_ohm_m2": 14.2, "resistivity_times_mean_free_path_along_worst_axis_1e-16_ohm_m2": 16.2}, "ground_state": {"method": "r²SCAN", "program": "dft", "energy_above_hull_meV_per_atom": 25, "magnetic_order": "none"}, "notes_on_the_results": {"notes": ["The plasma frequency is 3.53 eV in the ab plane and 3.26 along c, with a root mean square of 3.44. On their own k-mesh, these sums have 0.69 states per eV and atom at the Fermi level.", "The resistivity times λ is 14.2 × 10⁻¹⁶ Ω m² in the ab plane and 16.2 along c, with a harmonic mean of 14.8."]}, "run_times": {"this_property": ["r²SCAN single point with band energies, 10 runs (13 atoms, 256 k-points): from 6 s (bands at 48 k-points) to 29 s (bands at 1,064 k-points) on 16 vCPUs (AMD EPYC), summing to 2.1 min.", "BoltzTraP2, band interpolation and Boltzmann transport, 5 runs (13 atoms, 7 bands): from 2 s (48 irreducible k-points) to 25 s (2,128 irreducible k-points) on 4 vCPUs (Intel Xeon), summing to 40 s.", "Together these used 36 vCPU-minutes."]}}